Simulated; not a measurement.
{"material": "Pnma Ca₂Si(011) on F-43m CdSe(110)", "family": "junctions of semiconductors and insulators", "design": {"substrate": "CdSe F-43m", "film": "Ca2Si", "fit": 1}, "method": "One abrupt interface between two stoichiometric slabs in vacuum, at 0 K, with the film strained to the substrate. Indices are on the axes of each space group's standard setting. Each crystal was relaxed beforehand in r²SCAN+rVV10 in VASP. The learned potential PET-MAD ranked its faces and endings, and with D3 chose the arrangement, and but for magnetic metals and some other magnets set the film's thinning and inner displacements and each slab's far face, which DFT holds as they are. r²SCAN+rVV10 in our DFT code (PAW, 480 eV, dipole correction) relaxed up to 6 Å on each side of the interface, and the same atoms of each slab alone, for up to three pairs of endings. The values are those of the pair with the highest work of separation less the cost of its two cuts, which is the potential's less what the bare slabs gain in DFT. Band edges are those of the unstrained bulk crystals in HSE06, plus any spin–orbit shift from r²SCAN in VASP, lined up by the atoms' potentials in each slab's middle, and followed to the interface along any field there.", "check_against_measurements": {"summary": "The valence offsets were compared with published measurements on 103 pairs, whatever face was measured, and the conduction offsets on 40, many of them derived from measured gaps. They were 0.91 and 0.93 eV off (root mean square). Half of the valence offsets were within 0.38 eV, but 19 missed by over 1 eV, and the worst by 3.9 eV. Sorted afterwards, those with a face that is said to be made neutral by a partly filled plane, or with a warning of a field, did no better than predicting no change, and those with a gap of over 6 eV were about 1.2 eV off. The work and the dipole are unchecked. About a fifth of the library was added after this comparison: most of its magnets, ordered alloys and semimetals, every crystal of over 24 atoms, and those with Pr, Nd or a noble gas.", "properties": {"valence offset": {"bar": "missed, with a mean error in a change of 0.92 eV, against a bar of 0.35 and 1.76 for predicting no change", "least_change_taken_as_resolved": "0.95 eV"}, "conduction offset": {"bar": "missed, with a mean error in a change of 0.70 eV, against a bar of 0.35 and 1.42 for predicting no change", "least_change_taken_as_resolved": "0.95 eV"}}}, "known_limit": "Our DFT code often warns that a k-mesh, which is shifted off Γ, lacks the crystal's symmetry. For 107 bulk crystals with that warning, the HSE06 gaps were within 0.1 eV of VASP's. Its effect on the slabs is untested.", "warnings": ["Nothing tests how far the two crystals would react in time, or whether this interface could be grown. Other faces, endings or oxygen contents can give very different values."], "caution": "Some of these results are doubtful; see the notes after them.", "substrate": {"formula": "CdSe", "space_group": "F-43m", "lattice_lengths_A": [6.111, 6.111, 6.111], "face": "(110)", "cells_in_the_ending": 1, "outer_planes_before_relaxing": "CdSe, CdSe at 2.2 Å", "on_the_relaxed_bare_face": "each element's outermost atom lies at a depth of 0.0 Å for Se and 0.7 Å for Cd", "hse06_gap_eV": 1.39, "r2scan_rvv10_gap_without_spin_orbit_coupling_eV": 1.01, "spin_orbit_coupling_included": true, "bare_ionisation_energy_eV": 6.18, "bare_electron_affinity_eV": 4.79}, "film": {"formula": "Ca2Si", "space_group": "Pnma", "lattice_lengths_A": [7.59, 4.809, 8.998], "face": "(011)", "cells_in_the_ending": 1, "outer_planes_before_relaxing": "Ca₂, Ca₂Si₂ at 1.1 Å, Ca₂Si₂ at 2.5 Å", "on_the_relaxed_bare_face": "each element's outermost atom lies at a depth of 0.0 Å for Ca and 1.0 Å for Si", "note": "The lattice lengths are the unstrained crystal's, and the bare levels the strained film's.", "hse06_gap_eV": 0.68, "r2scan_rvv10_gap_without_spin_orbit_coupling_eV": 0.5, "spin_orbit_coupling_included": false, "bare_ionisation_energy_eV": 2.58, "bare_electron_affinity_eV": 1.91}, "fit": "1 cell of Ca₂Si(011) on 3 of CdSe(110), with [100] along [1-1-2], in 79.2 Å² and 138 atoms; the film is strained by +3.7% and −1.4% in the plane and −0.8% along its normal", "values": {"valence_offset_eV": 1.64, "conduction_offset_eV": 0.93, "work_of_separation_J_per_m2": 1.34, "shortest_distance_across_A": 2.56, "interface_dipole_eV": -1.96, "alignment": "a broken gap (type III), with the lower conduction edge in CdSe and the higher valence edge in Ca₂Si"}, "standard_errors": {"valence_offset_eV": 0.2, "conduction_offset_eV": 0.2, "interface_dipole_eV": 0.2}, "definitions": {"valence_offset_eV": "The film's valence edge less the substrate's.", "conduction_offset_eV": "The film's conduction edge less the substrate's.", "work_of_separation_J_per_m2": "The energy to part the interface into two relaxed slabs, with the film still strained.", "shortest_distance_across_A": "The shortest distance between an atom of the substrate and one of the film.", "interface_dipole_eV": "How far joining raises the film's levels against the substrate's, from where a common vacuum level puts them.", "standard_errors": "Rough allowances for tied endings, a field in a slab, charge in r²SCAN's bands or a semimetal's gap on the k-mesh. They aren't statistical, and leave out the method's own error."}, "search": ["the learned potential PET-MAD, with D3's dispersion, relaxed 32 placings, and has a work of separation of 1.43 J/m² for this one", "CdSe ends, before relaxing and in one cell of its face, in CdSe, CdSe at 2.2 Å", "Ca₂Si ends, before relaxing and in one cell of its face, in Ca₂, Ca₂Si₂ at 1.1 Å, Ca₂Si₂ at 2.5 Å"], "other_endings": [], "bonding": "shortest distance across 2.56 Å (Si–Cd, the film's atom first); contacts within 1.17 times their covalent radii and 0.7 Å of both atoms' shortest: Si–Cd 5.0 per nm² at 2.56–2.84 Å, Ca–Se 10.1 per nm² at 2.82–3.31 Å, Ca–Cd 6.3 per nm² at 3.01–3.54 Å", "structure": {"cell_A": [[4.321, 6.111, 0.0], [-8.642, 6.111, 0.0], [0.0, 0.0, 60.48]], "symbols": "Cd Se Cd Se Cd Se Cd Se Cd Se Cd Se Cd Se Cd Se Cd Se Cd Se Cd Se Cd Se Cd Se Cd Se Cd Se Cd Se Cd Se Cd Se Cd Se Cd Se Cd Se Cd Se Cd Se Cd Se Cd Se Cd Se Cd Se Cd Se Cd Se Cd Se Cd Se Cd Se Cd Se Ca Ca Ca Ca Si Si Si Si Ca Ca Ca Ca Ca Ca Ca Ca Si Si Si Si Ca Ca Ca Ca Ca Ca Ca Ca Si Si Si Si Ca Ca Ca Ca Ca Ca Ca Ca Si Si Si Si Ca Ca Ca Ca Ca Ca Ca Ca Si Si Si Si Ca Ca Ca Ca Ca Ca Ca Ca Si Si Si Si Ca Ca Ca Ca", "substrate_atoms": 66, "positions_from_the_learned_potential_A": [[-4.32, 6.59, 7.43], [-2.15, 7.8, 6.7], [-2.16, 9.18, 8.92], [-4.32, 10.71, 9.09], [-4.32, 6.15, 11.25], [-2.16, 7.68, 11.16], [-2.16, 9.17, 13.36], [-4.32, 10.69, 13.36], [-4.32, 6.11, 15.52], [-2.16, 7.64, 15.52], [-2.16, 9.17, 17.68], [-4.32, 10.69, 17.68], [-4.32, 6.11, 19.84], [-2.16, 7.64, 19.84], [-2.16, 9.17, 22.0], [-4.32, 10.69, 22.0], [-4.24, 6.11, 24.16], [-2.16, 7.75, 24.22], [-2.13, 9.39, 26.27], [-4.45, 10.63, 26.64], [-4.17, 7.0, 28.68], [-1.69, 8.07, 28.53], [0.0, 0.48, 7.43], [-6.48, 7.8, 6.7], [2.17, 3.07, 8.92], [0.0, 4.6, 9.09], [0.01, 0.04, 11.25], [-6.48, 7.68, 11.16], [2.16, 3.06, 13.36], [-0.0, 4.58, 13.36], [0.0, 0.0, 15.52], [-6.48, 7.64, 15.52], [2.16, 3.06, 17.68], [-0.0, 4.58, 17.68], [-0.0, 0.0, 19.84], [-6.48, 7.64, 19.84], [2.16, 3.06, 22.0], [-0.0, 4.58, 22.0], [-4.39, 12.02, 24.32], [-6.53, 7.42, 23.99], [-6.5, 9.1, 25.93], [-0.06, 4.5, 26.1], [-0.21, 1.83, 29.71], [-6.85, 7.42, 27.98], [0.0, 6.59, 7.43], [-2.15, 1.69, 6.7], [-2.16, 3.07, 8.92], [-4.32, 4.6, 9.09], [0.01, 6.15, 11.25], [-2.16, 1.57, 11.16], [-2.16, 3.06, 13.36], [-4.32, 4.58, 13.36], [0.0, 6.11, 15.52], [2.16, 7.64, 15.52], [-2.16, 3.06, 17.68], [-4.32, 4.58, 17.68], [0.0, 6.11, 19.84], [-2.16, 1.53, 19.84], [-2.16, 3.06, 22.0], [-4.32, 4.58, 22.0], [-0.07, 6.18, 24.06], [2.17, 7.55, 24.08], [-2.26, 3.07, 26.07], [-4.22, 4.87, 26.62], [-0.35, 5.7, 28.38], [2.0, 7.4, 28.12], [-2.92, 3.4, 53.78], [-4.43, 10.42, 53.77], [0.56, 3.22, 53.05], [-3.11, 7.21, 53.05], [-1.48, 9.75, 52.8], [3.02, 6.95, 52.81], [-1.44, 5.05, 51.74], [-5.5, 8.48, 51.73], [-7.22, 6.11, 51.63], [0.22, 7.46, 51.63], [-4.09, 4.88, 50.43], [2.42, 4.92, 50.42], [-0.97, 2.49, 49.97], [-2.92, 8.89, 49.97], [-6.17, 7.81, 48.85], [-1.03, 5.9, 48.86], [0.54, 8.52, 48.67], [-3.78, 11.57, 48.67], [0.72, 3.81, 47.54], [-3.61, 6.87, 47.54], [-5.55, 4.52, 47.35], [2.29, 6.43, 47.35], [-2.17, 3.73, 46.28], [-4.49, 9.61, 46.29], [-7.63, 7.25, 45.71], [-0.98, 7.47, 45.72], [-4.25, 6.45, 44.65], [0.89, 4.54, 44.65], [2.46, 7.16, 44.47], [-1.86, 10.21, 44.47], [-6.01, 8.57, 43.33], [-1.69, 5.51, 43.33], [-3.63, 3.16, 43.15], [-4.44, 11.19, 43.15], [-0.25, 2.37, 42.08], [-2.57, 8.26, 42.08], [-5.71, 5.89, 41.51], [0.94, 6.11, 41.51], [-2.33, 5.09, 40.44], [-5.83, 9.3, 40.44], [-4.27, 11.92, 40.26], [0.06, 8.85, 40.26], [-4.09, 7.21, 39.12], [0.23, 4.16, 39.12], [-1.71, 1.81, 38.94], [-2.52, 9.83, 38.94], [-6.97, 7.13, 37.87], [-0.65, 6.9, 37.87], [-3.79, 4.53, 37.3], [2.86, 4.75, 37.3], [-0.41, 3.74, 36.24], [-3.91, 7.94, 36.24], [-2.35, 10.56, 36.05], [1.98, 7.5, 36.05], [-2.16, 5.85, 34.92], [-6.49, 8.91, 34.92], [0.21, 0.42, 34.73], [-0.64, 8.42, 34.71], [-4.97, 5.71, 33.56], [1.21, 5.57, 33.83], [-1.94, 3.37, 33.14], [-3.82, 9.5, 33.08], [1.44, 2.36, 32.16], [-2.0, 6.84, 31.41], [-0.28, 9.24, 31.95], [3.92, 6.02, 31.8], [-0.27, 4.37, 30.62], [-4.77, 7.47, 31.13], [-6.59, 5.26, 30.13], [1.34, 6.89, 30.8], [-3.34, 3.74, 29.29], [-5.9, 9.94, 29.27]], "relaxed_positions_A": [[-4.32, 6.59, 7.43], [-2.15, 7.8, 6.7], [-2.16, 9.18, 8.92], [-4.32, 10.71, 9.09], [-4.32, 6.15, 11.25], [-2.16, 7.68, 11.16], [-2.16, 9.17, 13.36], [-4.32, 10.69, 13.36], [-4.32, 6.11, 15.52], [-2.16, 7.64, 15.52], [-2.16, 9.17, 17.68], [-4.32, 10.69, 17.68], [-4.32, 6.11, 19.84], [-2.16, 7.64, 19.84], [-2.16, 9.17, 22.0], [-4.32, 10.69, 22.0], [-4.24, 6.1, 24.2], [-2.17, 7.75, 24.2], [-2.13, 9.41, 26.27], [-4.46, 10.64, 26.59], [-4.16, 7.0, 28.75], [-1.72, 8.12, 28.52], [0.0, 0.48, 7.43], [-6.48, 7.8, 6.7], [2.17, 3.07, 8.92], [0.0, 4.6, 9.09], [0.01, 0.04, 11.25], [-6.48, 7.68, 11.16], [2.16, 3.06, 13.36], [0.0, 4.58, 13.36], [0.0, 0.0, 15.52], [-6.48, 7.64, 15.52], [2.16, 3.06, 17.68], [0.0, 4.58, 17.68], [0.0, 0.0, 19.84], [-6.48, 7.64, 19.84], [2.16, 3.06, 22.0], [0.0, 4.58, 22.0], [-4.38, 12.04, 24.33], [-6.52, 7.43, 23.97], [-6.5, 9.08, 25.95], [-0.08, 4.48, 26.12], [-0.2, 1.78, 29.72], [-6.78, 7.43, 28.01], [0.0, 6.59, 7.43], [-2.15, 1.69, 6.7], [-2.16, 3.07, 8.92], [-4.32, 4.6, 9.09], [0.01, 6.15, 11.25], [-2.16, 1.57, 11.16], [-2.16, 3.06, 13.36], [-4.32, 4.58, 13.36], [0.0, 6.11, 15.52], [2.16, 7.64, 15.52], [-2.16, 3.06, 17.68], [-4.32, 4.58, 17.68], [0.0, 6.11, 19.84], [-2.16, 1.53, 19.84], [-2.16, 3.06, 22.0], [-4.32, 4.58, 22.0], [-0.08, 6.16, 24.11], [2.15, 7.54, 24.05], [-2.28, 3.02, 26.09], [-4.2, 4.84, 26.58], [-0.36, 5.74, 28.4], [2.0, 7.39, 28.13], [-2.89, 3.38, 53.83], [-4.39, 10.4, 53.82], [0.6, 3.2, 53.1], [-3.07, 7.19, 53.1], [-1.45, 9.73, 52.85], [3.06, 6.93, 52.86], [-1.41, 5.03, 51.79], [-5.46, 8.46, 51.78], [-7.18, 6.09, 51.68], [0.26, 7.44, 51.68], [-4.06, 4.86, 50.48], [2.46, 4.91, 50.47], [-0.93, 2.47, 50.02], [-2.89, 8.87, 50.02], [-6.13, 7.79, 48.9], [-0.99, 5.88, 48.91], [0.57, 8.5, 48.72], [-3.75, 11.55, 48.72], [0.75, 3.8, 47.59], [-3.57, 6.85, 47.59], [-5.51, 4.5, 47.4], [2.32, 6.41, 47.4], [-2.13, 3.71, 46.33], [-4.45, 9.59, 46.34], [-7.59, 7.23, 45.76], [-0.94, 7.45, 45.77], [-4.21, 6.43, 44.7], [0.93, 4.53, 44.7], [2.49, 7.14, 44.52], [-1.83, 10.19, 44.52], [-5.97, 8.55, 43.38], [-1.65, 5.5, 43.38], [-3.59, 3.14, 43.2], [-4.4, 11.17, 43.2], [-0.21, 2.35, 42.13], [-2.53, 8.24, 42.13], [-5.67, 5.87, 41.56], [0.98, 6.09, 41.56], [-2.29, 5.08, 40.49], [-5.8, 9.28, 40.49], [-4.23, 11.9, 40.31], [0.09, 8.83, 40.31], [-4.05, 7.19, 39.17], [0.27, 4.14, 39.17], [-1.67, 1.79, 38.99], [-2.48, 9.81, 38.99], [-6.94, 7.11, 37.92], [-0.61, 6.88, 37.92], [-3.75, 4.51, 37.35], [2.9, 4.73, 37.36], [-0.37, 3.72, 36.29], [-3.88, 7.92, 36.29], [-2.31, 10.54, 36.1], [2.01, 7.48, 36.1], [-2.13, 5.83, 34.97], [-6.45, 8.89, 34.97], [0.24, 0.39, 34.78], [-0.6, 8.41, 34.76], [-4.95, 5.69, 33.65], [1.24, 5.55, 33.87], [-1.95, 3.36, 33.18], [-3.78, 9.48, 33.12], [1.43, 2.34, 32.2], [-2.0, 6.77, 31.52], [-0.31, 9.22, 31.97], [3.91, 5.98, 31.81], [-0.28, 4.35, 30.62], [-4.77, 7.44, 31.2], [-6.56, 5.21, 30.24], [1.34, 6.9, 30.83], [-3.35, 3.75, 29.31], [-5.9, 9.96, 29.33]], "largest_force_eV_per_A": 0.018}, "notes_on_the_results": {"warnings": ["In r²SCAN's narrower gaps the two crystals' bands overlap, so charge that passes between them may make the offsets too small.", "The joined cell has rearranged, moving an atom of Cd in CdSe by 2.2 Å, and another search could end elsewhere."]}, "run_times": ["structure search with the learned potential PET-MAD and D3 (138 atoms): 224 s on 16 vCPUs (AMD EPYC).", "r²SCAN+rVV10 potentials and edges of a bulk crystal in our DFT code, 2 runs (2 to 12 atoms): 6 to 7 s each on 16 vCPUs (AMD EPYC, Intel Xeon).", "HSE06 band edges of a bulk crystal in our DFT code, 2 runs (2 to 12 atoms): 11 to 19 s each on 16 vCPUs (Intel Xeon).", "r²SCAN+rVV10 relaxation of a slab in our DFT code, 3 runs (66 to 138 atoms): 42 to 674 s each on 16 vCPUs (AMD EPYC, Intel Xeon).", "r²SCAN+rVV10 single point of a slab in our DFT code, 3 runs (66 to 138 atoms): 86 to 313 s each on 16 vCPUs (Intel Xeon)."]}